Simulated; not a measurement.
{"formula": "LiCm(CO3)2", "space_group": "C2/c", "property": "magnetic ground state among collinear orders", "method": {"name": "r²SCAN", "program": "dft", "known_error": "On compounds of Ce, Yb and the actinides in our tests, it told rightly whether a magnet has a net moment or is an antiferromagnet in 29 of 41, and gave moments to 30 of 43 that have no magnetic order."}, "notes": ["The moments are spins alone, and a site's is that within a sphere whose radius is about 0.4 of its atom's shortest bond.", "The values with spin–orbit coupling rest on a further run, with no atom moved and the spins started along c. All the others leave it out.", "Nearly all the compounds of Cm from which the hull is built are copies of like elements' compounds, so a missing competing phase is likelier than usual.", "The gap in r²SCAN is typically 20 to 30% too narrow, by our tests.", "With spin–orbit coupling a gap in r²SCAN is usually too narrow, so it needn't be nearer the real one than the gap without."], "caution": "Some of these results are doubtful; see the notes after them.", "values": {"magnetic_order": "ferromagnetic", "kind_of_order_is_decided_in_this_method": false, "net_moment_μB_per_formula_unit": 7.0, "magnetisation_T": 0.75, "site_moments_μB": {"Cm": 6.54}, "with_spin_orbit": {"sizes_of_spin_moments_μB": {"Cm": 6.37}, "net_spin_moment_μB_per_formula_unit": 6.84}, "without_it_on_the_same_k_points": {"sizes_of_spin_moments_μB": {"Cm": 6.54}, "net_spin_moment_μB_per_formula_unit": 7.0}, "list_of_orders": [{"order": "spins opposed in half of the Cm–Cm pairs at 4.23 Å, none at 4.55 Å and half at 6.32 Å", "energy_meV_per_magnetic_atom": -0.2}, {"order": "spins opposed in all of the Cm–Cm pairs at 4.23 Å, none at 4.55 Å and all at 6.32 Å", "energy_meV_per_magnetic_atom": -0.2}, {"order": "spins opposed in all of the Cm–Cm pairs at 4.23 Å, half at 4.55 Å and half at 6.32 Å", "energy_meV_per_magnetic_atom": 0.0}, {"order": "spins opposed in half of the Cm–Cm pairs at 4.23 Å, half at 4.55 Å and all at 6.32 Å", "energy_meV_per_magnetic_atom": 0.0}, {"order": "parallel spins", "energy_meV_per_magnetic_atom": 0}]}, "structure": {"cell": {"a": 9.976, "b": 7.76, "c": 6.783, "beta": 124.57}, "sites": [["Li", "4e", 0, 0.2455, 0.25], ["Cm", "4e", 0, 0.8042, 0.25], ["C", "8f", 0.2304, 0.4459, 0.6292], ["O", "8f", 0.1201, 0.3326, 0.5598], ["O", "8f", 0.1204, 0.0814, 0.1924], ["O", "8f", 0.2017, 0.4092, 0.022]], "relaxed_in": "r²SCAN", "starting_structure": "a guess, made by putting other elements into another crystal's structure, with its cell estimated from like compounds, by learned potentials and a fit to DFT's volumes"}, "ground_state": {"method": "r²SCAN", "program": "dft", "energy_above_hull_meV_per_atom": 0}, "notes_on_the_results": {"notes": ["By their coarse meshes of k-points, the list's energies can be several meV off.", "The lowest orders that were compared lie within 1 meV per magnetic atom of each other, so in this method the crystal would order only below about 10 K, if at all, unless other pairs of spins couple more strongly.", "The magnetic order is undecided, since the lowest states are too close to rank with confidence. One of them has opposed spins and no net moment, and the values are for another.", "No state is clearly lower than this one, of those found from ten collinear starts. The list's distances and energies, per Cm, are from rougher runs with fewer k-points, on the structure relaxed from parallel spins. With the full k-points, and relaxed only where that promised a gain, the best other state lies 0.2 meV per Cm lower. That is so slight that parallel spins are shown by convention. The gap depends on the order: in r²SCAN and on the same k-points, another state, with opposed spins and no net moment, has a gap that is 0.21 eV wider. In the rougher runs, an opposed order at +0.2 meV per Cm has a gap in r²SCAN that is 0.32 eV wider than parallel spins'. The list leaves out further states, from 0.0 up."]}}